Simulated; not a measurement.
{"material": "perovskite BaTiO₃ with 1 Sr for Ba and 1 Zr for Ti in 8 formula units, with its cations in a quasi-random order, stress-free", "wanted": "its energy against competing phases", "series": ["perovskite BaTiO₃ with n times 1 Sr for Ba and 1 Zr for Ti, with its cations in a quasi-random order, stress-free: the share changes", "perovskite BaTiO₃ with 1 M for Ba and 1 Zr for Ti in 8 formula units, with its cations in a quasi-random order, stress-free: M changes", "perovskite BaTiO₃ with 1 Sr for Ba and 1 M for Ti in 8 formula units, with its cations in a quasi-random order, stress-free: M changes", "perovskite BaTiO₃ with 1 Sr for Ba in 8 formula units, made neutral, with its cations in a quasi-random order, stress-free: what makes it neutral changes", "perovskite ATiO₃ with 1 Sr for A and 1 Zr for Ti in 8 formula units, with its cations in a quasi-random order, stress-free: A changes"], "method": "Plane-wave PAW DFT in VASP 6.6.1 (a patched build, r10), at 0 K and without spin, in a neutral periodic cell, Ba₇SrTi₇ZrO₂₄. It has a cutoff of 600 eV, mostly the GW potentials, a correction for Pulay stress, and 8 k-points, moved a quarter of a step off Γ. Its cations' order is the one in that cell whose pair correlations are nearest to a random alloy's. The learned potential PET-MAD searched for distortions from 34 shaken starts, and PBEsol relaxed its lowest 3 minima and went on from the lowest. Each functional relaxed the atoms and the lattice itself, and went on downhill wherever a vibration at Γ was unstable, alone or with a strain, whose stiffness was taken from the learned potential. So only distortions with this cell's period were tried. PBEsol then relaxed the cell again from the forms into which a field of 1 MV/cm, in any functional, had switched it while storing under a quarter of its work. The forms that the field gave in the LDA were also relaxed in their own functional. The other functionals relaxed PBEsol's lowest too, and each kept its own lowest. Each other phase has its own search and relaxations, in a cell and on a k-mesh of its own. HSE06's energies are for the r²SCAN+rVV10 structures, as PBEsol's on a fine k-mesh plus the hybrid's change from it on a coarse one.", "definitions": "A formula unit is that of the undoped host, BaTiO₃, with its share of any added or missing atoms. Energies have no zero-point or thermal part, and no surfaces. A cell's framework is the bonds of the cations on Ti's sites, up to 1.3 times each one's mean length. The cell counts as its phase while it keeps most of the ideal framework's bonds, gains few others, and keeps roughly its shape, so it may be tilted, distorted, or rebuilt around a dopant. Coordinations are Hoppe's effective ones. Other compounds of these elements, which weren't tried, may lie lower.", "known_errors": ["These energies have no check against measurements for such oxides.", "In four cases, finer k-meshes moved these energies by up to 1.5 meV per formula unit (6% of that difference), and HSE06's by up to 4 meV (1% of that one).", "A doped cell is one arrangement, and not an average over them. So the arrangement, and the cell's shape, can decide the sign of a change, and of a trend with the share.", "The learned potential slightly favours polar forms. Of the first 135 cells that were searched again from another seed, two ended lower, by 1 and 4 meV per formula unit. "], "a_formula_unit_could_split_into": {"perovskite BaTiO₃": 0.875, "perovskite SrZrO₃": 0.125}, "its energy over the compounds into which it could split, in meV per formula unit": {"r²SCAN+rVV10": -7.7, "PBEsol": 0.9, "LDA": 7.9, "HSE06": -13.0, "methods_agree_on_the_sign": "no"}, "each_phase_in_r²SCAN+rVV10": {"perovskite": {"space_group": "R3m", "a_b_c_A": [4.021, 4.021, 4.021], "volume_per_formula_unit_A3": 65.02, "mean_bond_A_and_coordination": {"Ba": [2.845, 11.9], "Sr": [2.791, 11.4], "Ti": [1.944, 5.1], "Zr": [2.084, 6.0]}, "framework's_bonds": {"ideal": 48, "lost": 0, "new": 0}, "largest_shift_from_an_ideal_site_A": 0.2, "HSE06_gap_eV": 3.97}, "perovskite BaTiO₃": {"space_group": "R3m", "a_b_c_A": [4.005, 4.005, 4.007], "volume_per_formula_unit_A3": 64.27, "mean_bond_A_and_coordination": {"Ba": [2.829, 11.9], "Ti": [1.952, 5.1]}, "framework's_bonds": {"ideal": 24, "lost": 0, "new": 0}, "largest_shift_from_an_ideal_site_A": 0.19, "HSE06_gap_eV": 3.87}, "perovskite SrZrO₃": {"space_group": "Pnma", "a_b_c_A": [4.103, 4.103, 4.095], "volume_per_formula_unit_A3": 68.93, "mean_bond_A_and_coordination": {"Sr": [2.671, 7.8], "Zr": [2.097, 6.0]}, "framework's_bonds": {"ideal": 24, "lost": 0, "new": 0}, "largest_shift_from_an_ideal_site_A": 0.45, "HSE06_gap_eV": 5.35}}, "run_times": ["a search with the learned potential PET-MAD, 3 runs (20 to 40 atoms): 70 to 237 s each on 16 vCPUs (AMD EPYC).", "PBEsol relaxation in VASP, 6 runs (40 atoms): 337 to 1,277 s each on 32 vCPUs (AMD EPYC, Intel Xeon).", "PBEsol forces on displaced atoms in VASP, 11 runs (40 atoms): 1,394 to 3,488 s each on 32 vCPUs (AMD EPYC, Intel Xeon).", "r²SCAN+rVV10 relaxation in VASP, 2 runs (40 atoms): 1,705 to 1,899 s each on 32 vCPUs (AMD EPYC, Intel Xeon).", "PBEsol permittivity and Born charges by perturbation theory in VASP, 4 runs (40 atoms): 1,586 to 3,772 s each on 32 vCPUs (AMD EPYC).", "r²SCAN+rVV10 forces on displaced atoms in VASP, 11 runs (40 atoms): 918 to 1,606 s each on 32 vCPUs (AMD EPYC, Intel Xeon).", "r²SCAN+rVV10 relaxation under constant forces in VASP, 5 runs (40 atoms): 915 to 1,834 s each on 32 vCPUs (AMD EPYC, Intel Xeon).", "PBEsol relaxation under constant forces in VASP, 4 runs (40 atoms): 390 to 585 s each on 32 vCPUs (AMD EPYC, Intel Xeon).", "LDA relaxation in VASP, 3 runs (40 atoms): 486 to 1,124 s each on 32 vCPUs (AMD EPYC).", "LDA forces on displaced atoms in VASP, 7 runs (40 atoms): 309 to 1,278 s each on 32 vCPUs (AMD EPYC, Intel Xeon).", "LDA permittivity and Born charges by perturbation theory in VASP, 2 runs (40 atoms): 2,687 to 3,103 s each on 32 vCPUs (Intel Xeon).", "LDA relaxation under constant forces in VASP, 5 runs (40 atoms): 255 to 1,274 s each on 32 vCPUs (AMD EPYC, Intel Xeon).", "r²SCAN+rVV10 levels on a fine mesh in VASP (40 atoms): 829 s on 32 vCPUs (AMD EPYC).", "PBEsol levels on a fine mesh in VASP, 2 runs (40 atoms): 419 to 666 s each on 32 vCPUs (AMD EPYC, Intel Xeon).", "LDA levels on a fine mesh in VASP (40 atoms): 799 s on 32 vCPUs (AMD EPYC).", "HSE06 single point in VASP, 3 runs (20 to 40 atoms): 410 to 957 s each on 32 vCPUs (AMD EPYC, Intel Xeon).", "dielectric-dependent hybrid single point in VASP (40 atoms): 1,055 s on 32 vCPUs (Intel Xeon).", "PBEsol relaxation in VASP, 6 runs (20 atoms): 110 to 265 s each on 16 vCPUs (AMD EPYC, Intel Xeon).", "PBEsol forces on displaced atoms in VASP, 4 runs (20 atoms): 511 to 845 s each on 16 vCPUs (AMD EPYC, Intel Xeon).", "r²SCAN+rVV10 relaxation in VASP, 2 runs (20 atoms): 628 to 877 s each on 16 vCPUs (AMD EPYC).", "PBEsol permittivity and Born charges by perturbation theory in VASP, 2 runs (20 atoms): 721 to 1,120 s each on 16 vCPUs (AMD EPYC, Intel Xeon).", "r²SCAN+rVV10 forces on displaced atoms in VASP, 4 runs (20 atoms): 716 to 859 s each on 16 vCPUs (AMD EPYC, Intel Xeon).", "LDA relaxation in VASP, 2 runs (20 atoms): 174 to 265 s each on 16 vCPUs (AMD EPYC, Intel Xeon).", "LDA forces on displaced atoms in VASP, 3 runs (20 atoms): 176 to 689 s each on 16 vCPUs (AMD EPYC).", "PBEsol levels on a fine mesh in VASP, 2 runs (20 atoms): 223 to 291 s each on 16 vCPUs (AMD EPYC)."]}